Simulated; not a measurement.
{"formula": "Ti4Mn", "space_group": "I4/m", "property": "plasma frequency and Fermi velocity", "method": {"name": "r²SCAN", "program": "The DFT code and BoltzTraP2 26.3.1", "known_error": "In our tests on 28 metals, its plasma frequencies missed the measured ones by 13% in the median and were mostly too high, most of all in the magnets Fe and FeSn, at 1.7 and 2.6 times the measured."}, "notes": ["BoltzTraP2 interpolated the bands from 404 irreducible k-points. The sums over the Fermi surface are at 300 K, without spin–orbit coupling. The plasma frequency is Drude's, unscreened. All electrons are taken to have one mean free path λ, which isn't calculated. Correlations that make electrons heavier are left out."], "values": {"plasma_frequency_eV": 3.21, "rms_fermi_velocity_1e5_m_per_s": 2.42, "resistivity_times_mean_free_path_1e-16_ohm_m2": 12.3, "lowest_plasma_frequency_eV": 2.73, "highest_plasma_frequency_eV": 3.99, "resistivity_times_mean_free_path_along_best_axis_1e-16_ohm_m2": 7.95, "resistivity_times_mean_free_path_along_worst_axis_1e-16_ohm_m2": 16.8}, "structure": {"cell": {"a": 7.183, "c": 3.023}, "sites": [["Ti", "8h", 0.2287, 0.4137, 0], ["Mn", "2a", 0, 0, 0]], "relaxed_in": "r²SCAN", "starting_structure": "a guess, made by putting other elements into another crystal's structure, and relaxing or resizing it with learned potentials"}, "ground_state": {"method": "r²SCAN", "program": "dft", "energy_above_hull_meV_per_atom": 13, "magnetic_order": "none"}, "notes_on_the_results": {"notes": ["The plasma frequency is 2.73 eV in the ab plane and 3.99 along c, with a root mean square of 3.21. On their own k-mesh, these sums have 1.05 states per eV and atom at the Fermi level.", "The resistivity times λ is 16.8 × 10⁻¹⁶ Ω m² in the ab plane and 7.95 along c, with a harmonic mean of 12.3."]}, "run_times": {"this_property": ["r²SCAN single point with band energies, 3 runs (5 atoms, 648 k-points): from 12 s (bands at 143 k-points) to 17 s (bands at 320 k-points) on 4 vCPUs (AMD EPYC), summing to 44 s.", "BoltzTraP2, band interpolation and Boltzmann transport, 2 runs (5 atoms, 5 bands): 5 s (143 irreducible k-points) and 5 s (404 irreducible k-points) on 4 vCPUs (AMD EPYC).", "Together these used 3.6 vCPU-minutes."]}}